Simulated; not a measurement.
{"series": "Single impacts of Ar at 25 eV on hydroxylated monoclinic HfO₂(-111), with 2.3 terminal OH and 2.3 bridging OH per nm², after adding 3.1 HF per nm², along the normal", "what_changes": "the aim", "about": "These values are gathered from the members' own records, and the series may have further members that aren't given here. A pair of members is compared in the methods that have both. The methods disagree on it if two put it in opposite orders, each by more than any stated margin, and it's otherwise too close to tell if one is within that margin. Signs are counted likewise. A percentage is null where the mean size is within the margin. Agreement between methods doesn't show that they're right.", "quantities": [{"quantity": "the share of its energy that the projectile takes away, in %", "methods_and_checks": ["Each value is from one trajectory of a neutral atom into a slab at rest, by Born–Oppenheimer dynamics in VASP in the functional that is named. It hasn't been checked against measurements. The periodic cells are small, which can change what leaves and the damage. Such cells were tested against much larger ones with Ar, on a learned potential. Where either cell lost an atom off its top, both lost as many in about 70%. The counts of broken bonds differed by 28% of their mean. Bonds are judged by distance."], "members": [{"member": "a point 0.1 Å from the highest Hf atom", "note": "In r²SCAN: The Ar is reflected, and keeps 1.77 eV (7.1% of its energy). Knocked off the top: H₂O and HF. Once relaxed, atoms of the slab that have moved by over 1 Å: none. The furthest move is 0.69 Å. Bonds between its remaining atoms that are broken: 1 O–H. New ones: 1 O–H (0.99 Å). Its own record lists a doubt.", "r²SCAN": 7.1}, {"member": "point 1 of an evenly scattered sequence", "note": "In r²SCAN: The Ar is reflected, and keeps 11.85 eV (47.4% of its energy). Nothing else leaves within 325 fs. No bond is left broken or new.", "r²SCAN": 47.4}]}, {"quantity": "the projectile's greatest depth beneath the host's highest atom, in Å", "methods_and_checks": ["Each value is from one trajectory of a neutral atom into a slab at rest, by Born–Oppenheimer dynamics in VASP in the functional that is named. It hasn't been checked against measurements."], "members": [{"member": "a point 0.1 Å from the highest Hf atom", "note": "Its own record lists a doubt.", "r²SCAN": -0.13}, {"member": "point 1 of an evenly scattered sequence", "r²SCAN": 0.58}]}, {"quantity": "the greatest kinetic energy of any of the slab's atoms, in eV", "methods_and_checks": ["Each value is from one trajectory of a neutral atom into a slab at rest, by Born–Oppenheimer dynamics in VASP in the functional that is named. It hasn't been checked against measurements."], "members": [{"member": "a point 0.1 Å from the highest Hf atom", "note": "Its own record lists a doubt.", "r²SCAN": 11.64}, {"member": "point 1 of an evenly scattered sequence", "r²SCAN": 9.67}]}, {"quantity": "the potential energy at the step with the greatest force on the projectile, in eV", "methods_and_checks": ["Single points in VASP on structures from one r²SCAN trajectory for each member, counted from the slab at rest and the projectile far away. All the methods share those structures, and what an impact leaves is partly chance, so their agreement doesn't make a jump between members a trend. No such energy has been checked against a measurement."], "members": [{"member": "a point 0.1 Å from the highest Hf atom", "note": "Its own record lists a doubt.", "r²SCAN": 7.57, "r²SCAN+rVV10": 7.45, "PBEsol": 7.15, "RPBE": 7.93}, {"member": "point 1 of an evenly scattered sequence", "r²SCAN": 20.81, "r²SCAN+rVV10": 20.61, "PBEsol": 20.05, "RPBE": 21.61}], "agreement": {"margin": 0.2, "all methods": {"on_each_member's_sign": {"agree": 2, "disagree": 0}, "on_each_pair's_order": {"agree": 1, "disagree": 0}}, "r²SCAN+rVV10 against r²SCAN": {"on_each_member's_sign": {"agree": 2, "disagree": 0}, "on_each_pair's_order": {"agree": 1, "disagree": 0}, "mean_difference": -0.16, "mean_absolute_difference_as_percent_of_the_mean_size": 1.1, "mean_absolute_difference_in_changes_between_members_as_percent_of_their_mean_size": 0.6}, "PBEsol against r²SCAN": {"on_each_member's_sign": {"agree": 2, "disagree": 0}, "on_each_pair's_order": {"agree": 1, "disagree": 0}, "mean_difference": -0.59, "mean_absolute_difference_as_percent_of_the_mean_size": 4.2, "mean_absolute_difference_in_changes_between_members_as_percent_of_their_mean_size": 2.6}, "RPBE against r²SCAN": {"on_each_member's_sign": {"agree": 2, "disagree": 0}, "on_each_pair's_order": {"agree": 1, "disagree": 0}, "mean_difference": 0.58, "mean_absolute_difference_as_percent_of_the_mean_size": 4.1, "mean_absolute_difference_in_changes_between_members_as_percent_of_their_mean_size": 3.3}}}]}